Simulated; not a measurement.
{"formula": "ScGaS3", "space_group": "Pnma", "property": "elastic stiffness", "method": {"name": "r²SCAN, from the stresses under strains of about 1% with the atoms relaxed, at 0 K", "program": "dft", "known_error": "In our tests of r²SCAN on semiconductors and insulators without moments, the bulk modulus was typically 6% from the measured one (167 crystals), and the shear modulus 4%, mostly too high (57)."}, "notes": ["The constants are the independent ones, in Voigt's notation, with x along a and y in the plane of a and b.", "The first three moduli are a polycrystal's, as Hill's means of Reuss's and Voigt's bounds, and they give the sound speeds and the Debye temperature. The hydrostatic bulk modulus is a single crystal's, in the limit of zero pressure. The minimum conductivity is Cahill's estimate of what vibrations alone would carry in the same solid fully disordered, at high temperature, and isn't the crystal's.", "An elastically stable crystal can still have unstable vibrations.", "The remaining notes are on the crystal's structure and ground state.", "The gap in r²SCAN is typically 20 to 30% too narrow, by our tests."], "structure": {"cell": {"a": 10.079, "b": 3.709, "c": 12.347}, "sites": [["Sc", "4c", 0.103, 0.25, 0.1149], ["Ga", "4c", 0.2689, 0.25, 0.7997], ["S", "4c", 0.0817, 0.25, 0.9017], ["S", "4c", 0.0995, 0.25, 0.3269], ["S", "4c", 0.2278, 0.25, 0.6181]], "relaxed_in": "r²SCAN", "starting_structure": "a guess, made by putting other elements into another crystal's structure, and relaxing or resizing it with learned potentials"}, "values": {"bulk_modulus_GPa": 37.2, "shear_modulus_GPa": 20.9, "young_modulus_GPa": 52.9, "poisson_ratio": 0.26, "elastically_stable": true, "elastic_constants_GPa": {"C11": 45.6, "C12": 17.3, "C13": 32.6, "C22": 114, "C23": 14.2, "C33": 57.8, "C44": 18.6, "C55": 26.8, "C66": 20.9}, "density_g_per_cm3": 3.03, "hydrostatic_bulk_modulus_GPa": 36.1, "bulk_modulus_bounds_GPa": [36.1, 38.4], "shear_modulus_bounds_GPa": [18.4, 23.5], "universal_anisotropy_index": 1.4, "bulk_over_shear_modulus": 1.78, "young_moduli_along_x_y_z_GPa": [26.4, 107, 34.5], "linear_compressibilities_along_x_y_z_per_TPa": [14.1, 5.66, 7.96], "longitudinal_sound_speed_km_per_s": 4.63, "transverse_sound_speed_km_per_s": 2.63, "mean_sound_speed_km_per_s": 2.92, "debye_temperature_K": 305, "minimum_lattice_thermal_conductivity_W_per_m_K": 0.68}, "ground_state": {"method": "r²SCAN", "program": "dft", "energy_above_hull_meV_per_atom": 3, "magnetic_order": "none"}, "run_times": {"this_property": ["r²SCAN relaxation in a fixed cell for the elastic constants, 7 runs (20 atoms, 48 k-points): from 15 s to 24 s (both of those: 5 steps) on 16 vCPUs (AMD EPYC), summing to 2.3 min."]}}